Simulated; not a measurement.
{"series": "Thermal ALD on Ir(111) with H2O2", "what_changes": "the metal's precursor", "about": "These values are gathered from the members' own records, and the series may have further members that aren't given here. A pair of members is compared in the methods that have both. The methods disagree on it if two put it in opposite orders, each by more than any stated margin, and it's otherwise too close to tell if one is within that margin. Signs are counted likewise. A percentage is null where the mean size is within the margin. Agreement between methods doesn't show that they're right.", "quantities": [{"quantity": "the lowest temperature at which the film grows, limited or not, in K", "methods_and_checks": ["Our own mean-field simulations of thermal ALD on one face of the film, every 25 °C from 50 to 650 °C, with rate constants from plane-wave DFT: rev-vdW-DF2's structures and vibrations, and each functional's single points. The model has only the film's own surface and buries free carbon only where a quantity says so, so it can miss the decomposition that ends a real window. It assumes that by-products never return, so that an uphill cycle can run, that a dose of Si or B limits itself, and that just one layer of a compound film can react in a cycle, and mixes freely. It also assumes that H and a co-reactant's own species don't crowd the precursor's, though in DFT's layers they do. Many windows rest on that, so a note gives rev-vdW-DF2's value with shared crowding where it differs. Each cycle has its own list of steps, whose choice can change a carbon-bearing precursor's growth hundreds of times, and decide whether there is any. A full layer can jam, since a step's products need their whole size in it, which can give a false lack of growth. Growth counts as the film's where it's near its composition, the precursor doesn't go on depositing with its residues, and no one foreign solid stays favoured, with over one atom a nm² of its foreign elements on the face, through all the doses (in unlimited growth, the precursor's) of the last cycle, or of most of the last ones where they swing. One usually is after some dose, so a real film may be impure. Growth doesn't count as self-limited where a longer dose of the precursor, or of a co-reactant with Al or Zn, was found to raise the deposit steeply, to several layers. All four functionals put every checked deposition from a halide, a carbonyl or RuO4 too far uphill, by about half of its enthalpy's mean size, so a lack of growth, or etching, may be false even where they agree. This model missed our pass mark against published processes (70% of each outcome right, and temperatures within 50 K, better than guessing their median and 75% in order). So did an earlier version, whose cases guided its changes. It ran at its own doses, on flat faces, and is fitted to no case, but wasn't built blind to any. Growth counted, self-limited or not, at any temperature that the paper tried, unless one foreign solid stayed favoured. The figures are rev-vdW-DF2's. Its new cases are too few for a pass. Of 6 processes that grew the metal, it grew it in 3, but all of those are just old cases with one more dose. In 6 that grew an oxide or a nitride, it grew no metal, but nothing else either. For 7 precursors, its temperatures of decomposition were a mean 219 K from the published ones (42% of the absolute temperature; +162 K with its sign), or 120 K (23%; +40 K) if their carbon can become graphite, against 85 K for guessing their median. Many of the published ones are only upper bounds, and one is disputed. On the old cases, which are no test of the changes, it grew the metal in 19 of the 24 that did (RPBE in 4, and rev-vdW-DF2 in 2 if every adsorbate crowds every other), and wrongly in 3 of the 11 that didn't. It was off by 78 K (16%; +58 K) in 18 lowest reported temperatures of growth, against 47 K for guessing, and by 267 K (50%; +255 K) in 8 of decomposition, or 126 K (24%; +37 K) with graphite, against 86 K. Temperatures outside 50 to 650 °C count as those ends, and without graphite 9 of the 15 precursors didn't decompose below 650 °C. Most of the processes that grew the metal burn the ligands of Ru, Rh or Ir, and none confirms the model's growth from a chloride, or of a silicide or an aluminide. The model also missed our pass mark on published processes for Co, Cu, Ni, Pt, W and four nitrides, with no silicide or aluminide among them. They were listed beforehand, but the model was then changed after runs on closely related cycles, and a few weren't calculated. In rev-vdW-DF2 it grew the metal in 13 of 15 that did (7 if every adsorbate crowds every other, and 4 in RPBE), though two of those were only a Cu precursor's own decomposition. The count stayed at 13 until more of nitrogen's steps were added, which made it 14, but that came after these results had been seen, so the gain is no test. It grew the metal in just 2 of 12 more that had been set aside as poorer tests. It grew a conducting nitride in 2 of 10 that did, and only from 450 °C. Of 28 that gave an oxide, another nitride or nothing, it wrongly grew the conductor in 11 (4 with that crowding), and nothing in 14. With O₂ or O₃ as the only co-reactant, all 12 processes of Co, Cu, Ni and W really gave oxides, but it gave the metal in 7. It was off by a mean 122 K (23% of the absolute temperature; +89 K with its sign) in 11 lowest reported temperatures of growth, most of all on the nitrides, against 79 K for guessing their median. In 11 temperatures of decomposition, many only bounds and none on Cu or Ni, it was off by 264 K (51%; +264 K), or 135 K (26%; +84 K) with graphite, against 66 K. Those figures count as 650 °C the 2 that didn't grow below that, and the 7 that didn't decompose (1 with graphite)."], "members": [{"member": "Ir(C2H4)2(acac)", "note": "None up to 923 K in RPBE. With shared crowding, 623 K. The cycles already deposit from 423 K in rev-vdW-DF2 (solid C), 398 K in r²SCAN+rVV10 (solid IrO2) and 448 K in optB88-vdW (solid IrO2), and only the favouring of that solid keeps this from counting. How much of it would form wasn't calculated. At 275 °C rev-vdW-DF2 favours solid C after Ir(C2H4)2(acac), by 0.99 eV an atom; and IrO2 after H2O2, by 0.48 eV an atom. The model keeps such atoms on top, for another dose to remove, so a real film may be less pure, or that solid. The precursor's carbon has no sink in the model's main runs, so any that stays shuts the face, and limits the growth by assumption. A lack of deposition by the precursor alone, or a window's upper end, is therefore no sign that it's stable. In the other limit, if its carbon can also become graphite with no barrier, which may be too easy, the precursor alone first goes on depositing at 150 °C in rev-vdW-DF2. IrO2 or IrO3 leaves as fast as its vapour pressure in the model allows at 325 to 600 and 650 °C in rev-vdW-DF2; 500 to 650 °C in r²SCAN+rVV10; 325 to 650 °C in optB88-vdW. That rate is an upper bound, and the pressure can be several powers of ten off, so any etching, onset or end of growth there is unsure.", "r²SCAN+rVV10": 448.0}, {"member": "Ir(C2H4)2Cp", "note": "None up to 923 K in RPBE. With shared crowding, none. The cycles already deposit from 498 K in optB88-vdW (solid IrO2), and only the favouring of that solid keeps this from counting. How much of it would form wasn't calculated. At 300 °C rev-vdW-DF2 favours solid C after Ir(C2H4)2Cp, by 0.82 eV an atom; and IrO2 after H2O2, by 0.43 eV an atom. The model keeps such atoms on top, for another dose to remove, so a real film may be less pure, or that solid. The precursor's carbon has no sink in the model's main runs, so any that stays shuts the face, and limits the growth by assumption. A lack of deposition by the precursor alone, or a window's upper end, is therefore no sign that it's stable. In the other limit, if its carbon can also become graphite with no barrier, which may be too easy, the precursor alone first goes on depositing at 400 °C in rev-vdW-DF2. IrO2 or IrO3 leaves as fast as its vapour pressure in the model allows at 325 to 600 and 650 °C in rev-vdW-DF2; 500 to 650 °C in r²SCAN+rVV10; 325 to 650 °C in optB88-vdW. That rate is an upper bound, and the pressure can be several powers of ten off, so any etching, onset or end of growth there is unsure.", "rev-vdW-DF2": 498.0, "r²SCAN+rVV10": 598.0}, {"member": "Ir(CH2CHCH2)(CO)3", "note": "None up to 923 K in RPBE. With shared crowding, none. How much of it would form wasn't calculated. At 225 °C rev-vdW-DF2 favours solid C after Ir(CH2CHCH2)(CO)3, by 1.17 eV an atom; and IrO2 after H2O2, by 0.53 eV an atom. The model keeps such atoms on top, for another dose to remove, so a real film may be less pure, or that solid. The precursor's carbon has no sink in the model's main runs, so any that stays shuts the face, and limits the growth by assumption. A lack of deposition by the precursor alone, or a window's upper end, is therefore no sign that it's stable. In the other limit, if its carbon can also become graphite with no barrier, which may be too easy, the precursor alone first goes on depositing at 75 °C in rev-vdW-DF2. IrO2 or IrO3 leaves as fast as its vapour pressure in the model allows at 325 to 600 and 650 °C in rev-vdW-DF2; 500 to 650 °C in r²SCAN+rVV10; 325 to 650 °C in optB88-vdW. That rate is an upper bound, and the pressure can be several powers of ten off, so any etching, onset or end of growth there is unsure. Only thresholds tell the two apart, so it may still rise in step with the dose."}, {"member": "Ir(CH2CHCH2)3", "note": "None up to 923 K in RPBE. With shared crowding, 623 K. The cycles already deposit from 348 K in rev-vdW-DF2 (solid C), 373 K in r²SCAN+rVV10 (solid C) and 398 K in optB88-vdW (solid IrO2), and only the favouring of that solid keeps this from counting. How much of it would form wasn't calculated. At 275 °C rev-vdW-DF2 favours solid C after Ir(CH2CHCH2)3, by 1.06 eV an atom; and IrO2 after H2O2, by 0.48 eV an atom. The model keeps such atoms on top, for another dose to remove, so a real film may be less pure, or that solid. As the precursor lands, a ligand already lets go of much of its hold on the metal, so its binding includes that, and its first barriers aren't those of the whole molecule. Whether a search finds such a form is partly chance, and can make similar precursors' binding differ by over 2 eV. The precursor's carbon has no sink in the model's main runs, so any that stays shuts the face, and limits the growth by assumption. A lack of deposition by the precursor alone, or a window's upper end, is therefore no sign that it's stable. IrO2 or IrO3 leaves as fast as its vapour pressure in the model allows at 325 to 600 and 650 °C in rev-vdW-DF2; 500 to 650 °C in r²SCAN+rVV10; 325 to 650 °C in optB88-vdW. That rate is an upper bound, and the pressure can be several powers of ten off, so any etching, onset or end of growth there is unsure.", "rev-vdW-DF2": 448.0}, {"member": "Ir(CH2CHCHCH2)Cp", "note": "None up to 923 K in RPBE. With shared crowding, none. At 350 °C rev-vdW-DF2 favours solid C after Ir(CH2CHCHCH2)Cp, by 1.20 eV an atom; and IrO2 after H2O2, by 0.39 eV an atom. The model keeps such atoms on top, for another dose to remove, so a real film may be less pure, or that solid. The precursor's carbon has no sink in the model's main runs, so any that stays shuts the face, and limits the growth by assumption. A lack of deposition by the precursor alone, or a window's upper end, is therefore no sign that it's stable. In the other limit, if its carbon can also become graphite with no barrier, which may be too easy, the precursor alone first goes on depositing at 475 °C in rev-vdW-DF2. IrO2 or IrO3 leaves as fast as its vapour pressure in the model allows at 325 to 600 and 650 °C in rev-vdW-DF2; 500 to 650 °C in r²SCAN+rVV10; 325 to 650 °C in optB88-vdW. That rate is an upper bound, and the pressure can be several powers of ten off, so any etching, onset or end of growth there is unsure.", "rev-vdW-DF2": 573.0, "r²SCAN+rVV10": 598.0, "optB88-vdW": 573.0}, {"member": "Ir(EtCp)(CO)2", "note": "None up to 923 K in optB88-vdW and RPBE. With shared crowding, none. How much of it would form wasn't calculated. At 375 °C rev-vdW-DF2 favours solid C after Ir(EtCp)(CO)2, by 1.01 eV an atom; and IrO2 after H2O2, by 0.35 eV an atom. The model keeps such atoms on top, for another dose to remove, so a real film may be less pure, or that solid. At 600 °C in r²SCAN+rVV10 the deposit rises in step with the precursor's dose, though the precursor alone deposits almost nothing. That run has only the shared steps, and may crowd the precursor's own O, N or Si differently, so either result may be false. As the precursor lands, a ligand already lets go of much of its hold on the metal, so its binding includes that, and its first barriers aren't those of the whole molecule. Whether a search finds such a form is partly chance, and can make similar precursors' binding differ by over 2 eV. The precursor's carbon has no sink in the model's main runs, so any that stays shuts the face, and limits the growth by assumption. A lack of deposition by the precursor alone, or a window's upper end, is therefore no sign that it's stable. In the other limit, if its carbon can also become graphite with no barrier, which may be too easy, the precursor alone first goes on depositing at 225 °C in rev-vdW-DF2. IrO2 or IrO3 leaves as fast as its vapour pressure in the model allows at 325 to 600 and 650 °C in rev-vdW-DF2; 500 to 650 °C in r²SCAN+rVV10; 350 to 650 °C in optB88-vdW. That rate is an upper bound, and the pressure can be several powers of ten off, so any etching, onset or end of growth there is unsure.", "rev-vdW-DF2": 598.0, "r²SCAN+rVV10": 623.0}, {"member": "Ir(EtCp)(chd)", "note": "None up to 923 K in RPBE. With shared crowding, none. At 325 °C rev-vdW-DF2 favours solid C after Ir(EtCp)(chd), by 0.67 eV an atom; and IrO2 after H2O2, by 0.42 eV an atom. The model keeps such atoms on top, for another dose to remove, so a real film may be less pure, or that solid. The precursor's carbon has no sink in the model's main runs, so any that stays shuts the face, and limits the growth by assumption. A lack of deposition by the precursor alone, or a window's upper end, is therefore no sign that it's stable. In the other limit, if its carbon can also become graphite with no barrier, which may be too easy, the precursor alone first goes on depositing at 350 °C in rev-vdW-DF2. IrO2 or IrO3 leaves as fast as its vapour pressure in the model allows at 325 to 600 and 650 °C in rev-vdW-DF2; 500 to 650 °C in r²SCAN+rVV10; 325 to 650 °C in optB88-vdW. That rate is an upper bound, and the pressure can be several powers of ten off, so any etching, onset or end of growth there is unsure.", "rev-vdW-DF2": 548.0, "r²SCAN+rVV10": 573.0, "optB88-vdW": 573.0}, {"member": "Ir(EtCp)(cod)", "note": "None up to 923 K in RPBE. With shared crowding, none. At 325 °C rev-vdW-DF2 favours solid C after Ir(EtCp)(cod), by 0.72 eV an atom; and IrO2 after H2O2, by 0.41 eV an atom. The model keeps such atoms on top, for another dose to remove, so a real film may be less pure, or that solid. The precursor's carbon has no sink in the model's main runs, so any that stays shuts the face, and limits the growth by assumption. A lack of deposition by the precursor alone, or a window's upper end, is therefore no sign that it's stable. In the other limit, if its carbon can also become graphite with no barrier, which may be too easy, the precursor alone first goes on depositing at 350 °C in rev-vdW-DF2. IrO2 or IrO3 leaves as fast as its vapour pressure in the model allows at 325 to 600 and 650 °C in rev-vdW-DF2; 500 to 650 °C in r²SCAN+rVV10; 350 to 650 °C in optB88-vdW. That rate is an upper bound, and the pressure can be several powers of ten off, so any etching, onset or end of growth there is unsure.", "rev-vdW-DF2": 573.0, "r²SCAN+rVV10": 623.0, "optB88-vdW": 573.0}, {"member": "Ir(Me-amd)(CO)2", "note": "None up to 923 K in RPBE. With shared crowding, none. How much of it would form wasn't calculated. At 275 °C rev-vdW-DF2 favours solid C after Ir(Me-amd)(CO)2, by 0.90 eV an atom; and IrO2 after H2O2, by 0.47 eV an atom. The model keeps such atoms on top, for another dose to remove, so a real film may be less pure, or that solid. The precursor's carbon has no sink in the model's main runs, so any that stays shuts the face, and limits the growth by assumption. A lack of deposition by the precursor alone, or a window's upper end, is therefore no sign that it's stable. In the other limit, if its carbon can also become graphite with no barrier, which may be too easy, the precursor alone first goes on depositing at 175 °C in rev-vdW-DF2. IrO2 or IrO3 leaves as fast as its vapour pressure in the model allows at 325 to 600 and 650 °C in rev-vdW-DF2; 500 to 650 °C in r²SCAN+rVV10; 325 to 650 °C in optB88-vdW. That rate is an upper bound, and the pressure can be several powers of ten off, so any etching, onset or end of growth there is unsure. Up to 400 °C the film is etched as IrO3 in only some functionals (125 to 400 °C in RPBE), so that may be their error. At 125 °C that gas's vapour pressure is about 1e-15 Pa in rev-vdW-DF2, 1e-22 Pa in r²SCAN+rVV10, 1e-16 Pa in optB88-vdW and 1e4 Pa in RPBE.", "rev-vdW-DF2": 498.0, "r²SCAN+rVV10": 498.0, "optB88-vdW": 548.0}, {"member": "Ir(MeCp)(chd)", "note": "None up to 923 K in RPBE. With shared crowding, none. The cycles already deposit from 423 K in rev-vdW-DF2 (solid C), 423 K in r²SCAN+rVV10 (solid C) and 373 K in optB88-vdW (solid C), and only the favouring of that solid keeps this from counting. How much of it would form wasn't calculated. At 300 °C rev-vdW-DF2 favours solid C after Ir(MeCp)(chd), by 0.67 eV an atom; and IrO2 after H2O2, by 0.45 eV an atom. The model keeps such atoms on top, for another dose to remove, so a real film may be less pure, or that solid. The precursor's carbon has no sink in the model's main runs, so any that stays shuts the face, and limits the growth by assumption. A lack of deposition by the precursor alone, or a window's upper end, is therefore no sign that it's stable. In the other limit, if its carbon can also become graphite with no barrier, which may be too easy, the precursor alone first goes on depositing at 425 °C in rev-vdW-DF2. IrO2 or IrO3 leaves as fast as its vapour pressure in the model allows at 325 to 600 and 650 °C in rev-vdW-DF2; 500 to 650 °C in r²SCAN+rVV10; 325 to 650 °C in optB88-vdW. That rate is an upper bound, and the pressure can be several powers of ten off, so any etching, onset or end of growth there is unsure.", "rev-vdW-DF2": 498.0, "optB88-vdW": 498.0}, {"member": "Ir(MeCp)(cod)", "note": "None up to 923 K in RPBE. With shared crowding, none. The cycles already deposit from 573 K in r²SCAN+rVV10 (solid IrO2), and only the favouring of that solid keeps this from counting. How much of it would form wasn't calculated. At 325 °C rev-vdW-DF2 favours solid C after Ir(MeCp)(cod), by 0.92 eV an atom; and IrO2 after H2O2, by 0.41 eV an atom. The model keeps such atoms on top, for another dose to remove, so a real film may be less pure, or that solid. The precursor's carbon has no sink in the model's main runs, so any that stays shuts the face, and limits the growth by assumption. A lack of deposition by the precursor alone, or a window's upper end, is therefore no sign that it's stable. In the other limit, if its carbon can also become graphite with no barrier, which may be too easy, the precursor alone first goes on depositing at 400 °C in rev-vdW-DF2. IrO2 or IrO3 leaves as fast as its vapour pressure in the model allows at 325 to 600 and 650 °C in rev-vdW-DF2; 500 to 650 °C in r²SCAN+rVV10; 325 to 650 °C in optB88-vdW. That rate is an upper bound, and the pressure can be several powers of ten off, so any etching, onset or end of growth there is unsure.", "rev-vdW-DF2": 573.0, "r²SCAN+rVV10": 598.0, "optB88-vdW": 573.0}, {"member": "Ir(acac)(CO)2", "note": "None up to 923 K in RPBE. With shared crowding, none. How much of it would form wasn't calculated. At 250 °C rev-vdW-DF2 favours solid C after Ir(acac)(CO)2, by 1.01 eV an atom; and IrO2 after H2O2, by 0.51 eV an atom. The model keeps such atoms on top, for another dose to remove, so a real film may be less pure, or that solid. The precursor's carbon has no sink in the model's main runs, so any that stays shuts the face, and limits the growth by assumption. A lack of deposition by the precursor alone, or a window's upper end, is therefore no sign that it's stable. In the other limit, if its carbon can also become graphite with no barrier, which may be too easy, the precursor alone first goes on depositing at 175 °C in rev-vdW-DF2. IrO2 or IrO3 leaves as fast as its vapour pressure in the model allows at 325 to 600 and 650 °C in rev-vdW-DF2; 500 to 650 °C in r²SCAN+rVV10; 325 to 650 °C in optB88-vdW. That rate is an upper bound, and the pressure can be several powers of ten off, so any etching, onset or end of growth there is unsure.", "r²SCAN+rVV10": 448.0}, {"member": "Ir(acac)3", "note": "None up to 923 K in RPBE. With shared crowding, none. How much of it would form wasn't calculated. At 275 °C rev-vdW-DF2 favours solid C after Ir(acac)3, by 0.81 eV an atom; and IrO2 after H2O2, by 0.48 eV an atom. The model keeps such atoms on top, for another dose to remove, so a real film may be less pure, or that solid. The precursor's carbon has no sink in the model's main runs, so any that stays shuts the face, and limits the growth by assumption. A lack of deposition by the precursor alone, or a window's upper end, is therefore no sign that it's stable. In the other limit, if its carbon can also become graphite with no barrier, which may be too easy, the precursor alone first goes on depositing at 225 °C in rev-vdW-DF2. IrO2 or IrO3 leaves as fast as its vapour pressure in the model allows at 325 to 600 and 650 °C in rev-vdW-DF2; 500 to 650 °C in r²SCAN+rVV10; 325 to 650 °C in optB88-vdW. That rate is an upper bound, and the pressure can be several powers of ten off, so any etching, onset or end of growth there is unsure.", "r²SCAN+rVV10": 448.0}, {"member": "Ir(cod)Cp", "note": "None up to 923 K in rev-vdW-DF2 and RPBE. The cycles already deposit from 748 K in r²SCAN+rVV10 (solid C), and only the favouring of that solid keeps this from counting. How much of it would form wasn't calculated. The precursor's carbon has no sink in the model's main runs, so any that stays shuts the face, and limits the growth by assumption. A lack of deposition by the precursor alone, or a window's upper end, is therefore no sign that it's stable. In the other limit, if its carbon can also become graphite with no barrier, which may be too easy, the precursor alone first goes on depositing at 450 °C in rev-vdW-DF2. IrO2 or IrO3 leaves as fast as its vapour pressure in the model allows at 325 to 600 and 650 °C in rev-vdW-DF2; 500 to 650 °C in r²SCAN+rVV10; 350 to 650 °C in optB88-vdW. That rate is an upper bound, and the pressure can be several powers of ten off, so any etching, onset or end of growth there is unsure. At 400 °C in optB88-vdW the cycles don't settle, but swing, and their mean is given. Such swings need the model's uniform layer, and may not be real.", "r²SCAN+rVV10": 773.0, "optB88-vdW": 573.0}, {"member": "Ir(hfac)(CO)2", "note": "None up to 923 K in RPBE. With shared crowding, 648 K. How much of it would form wasn't calculated. At 325 °C rev-vdW-DF2 favours solid C after Ir(hfac)(CO)2, by 1.04 eV an atom; and IrO2 after H2O2, by 0.42 eV an atom. The model keeps such atoms on top, for another dose to remove, so a real film may be less pure, or that solid. The precursor's carbon has no sink in the model's main runs, so any that stays shuts the face, and limits the growth by assumption. A lack of deposition by the precursor alone, or a window's upper end, is therefore no sign that it's stable. In the other limit, if its carbon can also become graphite with no barrier, which may be too easy, the precursor alone still stops up to 650 °C in rev-vdW-DF2. Other residues, or fragments that don't reach bare C, can still shut the face, so that is no sign of stability either. IrO2 or IrO3 leaves as fast as its vapour pressure in the model allows at 325 to 600 and 650 °C in rev-vdW-DF2; 500 to 650 °C in r²SCAN+rVV10; 325 to 650 °C in optB88-vdW. That rate is an upper bound, and the pressure can be several powers of ten off, so any etching, onset or end of growth there is unsure."}, {"member": "IrCl(CO)3", "note": "At 225 °C rev-vdW-DF2 favours solid IrO2 after H2O2, by 0.42 eV an atom. The model keeps such atoms on top, for another dose to remove, so a real film may be less pure, or that solid. The precursor's carbon has no sink in the model's main runs, so any that stays shuts the face, and limits the growth by assumption. A lack of deposition by the precursor alone, or a window's upper end, is therefore no sign that it's stable. IrCl3 (which is assumed to be as volatile as IrI3) or IrO2 or IrO3 leaves as fast as its vapour pressure in the model allows at 325 to 600 and 650 °C in rev-vdW-DF2; 500 to 650 °C in r²SCAN+rVV10; 325 to 650 °C in optB88-vdW. That rate is an upper bound, and the pressure can be several powers of ten off, so any etching, onset or end of growth there is unsure. Up to 400 °C the film is etched as IrO3 in only some functionals (175 to 350 °C in RPBE), so that may be their error. At 175 °C that gas's vapour pressure is about 1e-12 Pa in rev-vdW-DF2, 1e-19 Pa in r²SCAN+rVV10, 1e-13 Pa in optB88-vdW and 1e4 Pa in RPBE.", "r²SCAN+rVV10": 498.0, "RPBE": 648.0}, {"member": "IrCp(CO)2", "note": "None up to 923 K in RPBE. With shared crowding, none. At 325 °C rev-vdW-DF2 favours solid C after IrCp(CO)2, by 1.13 eV an atom; and IrO2 after H2O2, by 0.42 eV an atom. The model keeps such atoms on top, for another dose to remove, so a real film may be less pure, or that solid. As the precursor lands, a ligand already lets go of much of its hold on the metal, so its binding includes that, and its first barriers aren't those of the whole molecule. Whether a search finds such a form is partly chance, and can make similar precursors' binding differ by over 2 eV. The precursor's carbon has no sink in the model's main runs, so any that stays shuts the face, and limits the growth by assumption. A lack of deposition by the precursor alone, or a window's upper end, is therefore no sign that it's stable. In the other limit, if its carbon can also become graphite with no barrier, which may be too easy, the precursor alone first goes on depositing at 450 °C in rev-vdW-DF2. IrO2 or IrO3 leaves as fast as its vapour pressure in the model allows at 325 to 600 and 650 °C in rev-vdW-DF2; 500 to 650 °C in r²SCAN+rVV10; 325 to 650 °C in optB88-vdW. That rate is an upper bound, and the pressure can be several powers of ten off, so any etching, onset or end of growth there is unsure.", "rev-vdW-DF2": 548.0, "r²SCAN+rVV10": 573.0, "optB88-vdW": 573.0}, {"member": "IrH(CO)4", "note": "Perhaps lower in rev-vdW-DF2, r²SCAN+rVV10, optB88-vdW and RPBE. At 75 °C rev-vdW-DF2 favours solid IrO2 after H2O2, by 0.43 eV an atom. The model keeps such atoms on top, for another dose to remove, so a real film may be less pure, or that solid. The precursor's carbon has no sink in the model's main runs, so any that stays shuts the face, and limits the growth by assumption. A lack of deposition by the precursor alone, or a window's upper end, is therefore no sign that it's stable. In the other limit, if its carbon can also become graphite with no barrier, which may be too easy, the precursor alone first goes on depositing at 75 °C in rev-vdW-DF2. IrO2 or IrO3 leaves as fast as its vapour pressure in the model allows at 325 to 600 and 650 °C in rev-vdW-DF2; 500 to 650 °C in r²SCAN+rVV10; 325 to 650 °C in optB88-vdW. That rate is an upper bound, and the pressure can be several powers of ten off, so any etching, onset or end of growth there is unsure."}, {"member": "IrH(PF3)4", "note": "None up to 923 K in RPBE. Perhaps lower in rev-vdW-DF2, r²SCAN+rVV10 and optB88-vdW. With shared crowding, none. The model keeps such atoms on top, for another dose to remove, so a real film may be less pure, or that solid. IrO2 or IrO3 leaves as fast as its vapour pressure in the model allows at 325 to 600 and 650 °C in rev-vdW-DF2; 500 to 650 °C in r²SCAN+rVV10; 325 to 650 °C in optB88-vdW. That rate is an upper bound, and the pressure can be several powers of ten off, so any etching, onset or end of growth there is unsure."}]}, {"quantity": "the lowest temperature at which the precursor by itself goes on depositing its metal, or a carbide, nitride, oxide or phosphide of it, in K", "methods_and_checks": ["Our own mean-field simulations of thermal ALD on one face of the film, every 25 °C from 50 to 650 °C, with rate constants from plane-wave DFT: rev-vdW-DF2's structures and vibrations, and each functional's single points. The model has only the film's own surface and buries free carbon only where a quantity says so, so it can miss the decomposition that ends a real window. It assumes that by-products never return, so that an uphill cycle can run, that a dose of Si or B limits itself, and that just one layer of a compound film can react in a cycle, and mixes freely. It also assumes that H and a co-reactant's own species don't crowd the precursor's, though in DFT's layers they do. Many windows rest on that, so a note gives rev-vdW-DF2's value with shared crowding where it differs. Each cycle has its own list of steps, whose choice can change a carbon-bearing precursor's growth hundreds of times, and decide whether there is any. A full layer can jam, since a step's products need their whole size in it, which can give a false lack of growth. Growth counts as the film's where it's near its composition, the precursor doesn't go on depositing with its residues, and no one foreign solid stays favoured, with over one atom a nm² of its foreign elements on the face, through all the doses (in unlimited growth, the precursor's) of the last cycle, or of most of the last ones where they swing. One usually is after some dose, so a real film may be impure. Growth doesn't count as self-limited where a longer dose of the precursor, or of a co-reactant with Al or Zn, was found to raise the deposit steeply, to several layers. All four functionals put every checked deposition from a halide, a carbonyl or RuO4 too far uphill, by about half of its enthalpy's mean size, so a lack of growth, or etching, may be false even where they agree. This model missed our pass mark against published processes (70% of each outcome right, and temperatures within 50 K, better than guessing their median and 75% in order). So did an earlier version, whose cases guided its changes. It ran at its own doses, on flat faces, and is fitted to no case, but wasn't built blind to any. Growth counted, self-limited or not, at any temperature that the paper tried, unless one foreign solid stayed favoured. The figures are rev-vdW-DF2's. Its new cases are too few for a pass. Of 6 processes that grew the metal, it grew it in 3, but all of those are just old cases with one more dose. In 6 that grew an oxide or a nitride, it grew no metal, but nothing else either. For 7 precursors, its temperatures of decomposition were a mean 219 K from the published ones (42% of the absolute temperature; +162 K with its sign), or 120 K (23%; +40 K) if their carbon can become graphite, against 85 K for guessing their median. Many of the published ones are only upper bounds, and one is disputed. On the old cases, which are no test of the changes, it grew the metal in 19 of the 24 that did (RPBE in 4, and rev-vdW-DF2 in 2 if every adsorbate crowds every other), and wrongly in 3 of the 11 that didn't. It was off by 78 K (16%; +58 K) in 18 lowest reported temperatures of growth, against 47 K for guessing, and by 267 K (50%; +255 K) in 8 of decomposition, or 126 K (24%; +37 K) with graphite, against 86 K. Temperatures outside 50 to 650 °C count as those ends, and without graphite 9 of the 15 precursors didn't decompose below 650 °C. Most of the processes that grew the metal burn the ligands of Ru, Rh or Ir, and none confirms the model's growth from a chloride, or of a silicide or an aluminide. The model also missed our pass mark on published processes for Co, Cu, Ni, Pt, W and four nitrides, with no silicide or aluminide among them. They were listed beforehand, but the model was then changed after runs on closely related cycles, and a few weren't calculated. In rev-vdW-DF2 it grew the metal in 13 of 15 that did (7 if every adsorbate crowds every other, and 4 in RPBE), though two of those were only a Cu precursor's own decomposition. The count stayed at 13 until more of nitrogen's steps were added, which made it 14, but that came after these results had been seen, so the gain is no test. It grew the metal in just 2 of 12 more that had been set aside as poorer tests. It grew a conducting nitride in 2 of 10 that did, and only from 450 °C. Of 28 that gave an oxide, another nitride or nothing, it wrongly grew the conductor in 11 (4 with that crowding), and nothing in 14. With O₂ or O₃ as the only co-reactant, all 12 processes of Co, Cu, Ni and W really gave oxides, but it gave the metal in 7. It was off by a mean 122 K (23% of the absolute temperature; +89 K with its sign) in 11 lowest reported temperatures of growth, most of all on the nitrides, against 79 K for guessing their median. In 11 temperatures of decomposition, many only bounds and none on Cu or Ni, it was off by 264 K (51%; +264 K), or 135 K (26%; +84 K) with graphite, against 66 K. Those figures count as 650 °C the 2 that didn't grow below that, and the 7 that didn't decompose (1 with graphite)."], "members": [{"member": "Ir(C2H4)2(acac)", "note": "No temperature can be given in RPBE. The precursor's carbon has no sink in the model's main runs, so any that stays shuts the face, and limits the growth by assumption. A lack of deposition by the precursor alone, or a window's upper end, is therefore no sign that it's stable. In the other limit, if its carbon can also become graphite with no barrier, which may be too easy, the precursor alone first goes on depositing at 150 °C in rev-vdW-DF2.", "rev-vdW-DF2": 623.0, "r²SCAN+rVV10": 648.0, "optB88-vdW": 598.0}, {"member": "Ir(C2H4)2Cp", "note": "No temperature can be given in rev-vdW-DF2, r²SCAN+rVV10, optB88-vdW and RPBE. The precursor's carbon has no sink in the model's main runs, so any that stays shuts the face, and limits the growth by assumption. A lack of deposition by the precursor alone, or a window's upper end, is therefore no sign that it's stable. In the other limit, if its carbon can also become graphite with no barrier, which may be too easy, the precursor alone first goes on depositing at 400 °C in rev-vdW-DF2."}, {"member": "Ir(CH2CHCH2)(CO)3", "note": "With shared crowding, 373 K. The precursor's carbon has no sink in the model's main runs, so any that stays shuts the face, and limits the growth by assumption. A lack of deposition by the precursor alone, or a window's upper end, is therefore no sign that it's stable. In the other limit, if its carbon can also become graphite with no barrier, which may be too easy, the precursor alone first goes on depositing at 75 °C in rev-vdW-DF2.", "rev-vdW-DF2": 348.0, "r²SCAN+rVV10": 373.0, "optB88-vdW": 348.0}, {"member": "Ir(CH2CHCH2)3", "note": "No temperature can be given in RPBE. With shared crowding, 623 K. As the precursor lands, a ligand already lets go of much of its hold on the metal, so its binding includes that, and its first barriers aren't those of the whole molecule. Whether a search finds such a form is partly chance, and can make similar precursors' binding differ by over 2 eV. The precursor's carbon has no sink in the model's main runs, so any that stays shuts the face, and limits the growth by assumption. A lack of deposition by the precursor alone, or a window's upper end, is therefore no sign that it's stable.", "rev-vdW-DF2": 673.0, "r²SCAN+rVV10": 573.0, "optB88-vdW": 648.0}, {"member": "Ir(CH2CHCHCH2)Cp", "note": "No temperature can be given in RPBE. With shared crowding, 773 K. The precursor's carbon has no sink in the model's main runs, so any that stays shuts the face, and limits the growth by assumption. A lack of deposition by the precursor alone, or a window's upper end, is therefore no sign that it's stable. In the other limit, if its carbon can also become graphite with no barrier, which may be too easy, the precursor alone first goes on depositing at 475 °C in rev-vdW-DF2.", "rev-vdW-DF2": 848.0, "r²SCAN+rVV10": 873.0, "optB88-vdW": 848.0}, {"member": "Ir(EtCp)(CO)2", "note": "No temperature can be given in r²SCAN+rVV10. With shared crowding, 373 K. At 600 °C in r²SCAN+rVV10 the deposit rises in step with the precursor's dose, though the precursor alone deposits almost nothing. That run has only the shared steps, and may crowd the precursor's own O, N or Si differently, so either result may be false. As the precursor lands, a ligand already lets go of much of its hold on the metal, so its binding includes that, and its first barriers aren't those of the whole molecule. Whether a search finds such a form is partly chance, and can make similar precursors' binding differ by over 2 eV. The precursor's carbon has no sink in the model's main runs, so any that stays shuts the face, and limits the growth by assumption. A lack of deposition by the precursor alone, or a window's upper end, is therefore no sign that it's stable. In the other limit, if its carbon can also become graphite with no barrier, which may be too easy, the precursor alone first goes on depositing at 225 °C in rev-vdW-DF2.", "RPBE": 598.0}, {"member": "Ir(EtCp)(chd)", "note": "No temperature can be given in rev-vdW-DF2, r²SCAN+rVV10, optB88-vdW and RPBE. The precursor's carbon has no sink in the model's main runs, so any that stays shuts the face, and limits the growth by assumption. A lack of deposition by the precursor alone, or a window's upper end, is therefore no sign that it's stable. In the other limit, if its carbon can also become graphite with no barrier, which may be too easy, the precursor alone first goes on depositing at 350 °C in rev-vdW-DF2."}, {"member": "Ir(EtCp)(cod)", "note": "No temperature can be given in rev-vdW-DF2, r²SCAN+rVV10, optB88-vdW and RPBE. The precursor's carbon has no sink in the model's main runs, so any that stays shuts the face, and limits the growth by assumption. A lack of deposition by the precursor alone, or a window's upper end, is therefore no sign that it's stable. In the other limit, if its carbon can also become graphite with no barrier, which may be too easy, the precursor alone first goes on depositing at 350 °C in rev-vdW-DF2."}, {"member": "Ir(Me-amd)(CO)2", "note": "With shared crowding, 398 K. The precursor's carbon has no sink in the model's main runs, so any that stays shuts the face, and limits the growth by assumption. A lack of deposition by the precursor alone, or a window's upper end, is therefore no sign that it's stable. In the other limit, if its carbon can also become graphite with no barrier, which may be too easy, the precursor alone first goes on depositing at 175 °C in rev-vdW-DF2.", "r²SCAN+rVV10": 548.0, "optB88-vdW": 448.0}, {"member": "Ir(MeCp)(chd)", "note": "No temperature can be given in rev-vdW-DF2, r²SCAN+rVV10, optB88-vdW and RPBE. The precursor's carbon has no sink in the model's main runs, so any that stays shuts the face, and limits the growth by assumption. A lack of deposition by the precursor alone, or a window's upper end, is therefore no sign that it's stable. In the other limit, if its carbon can also become graphite with no barrier, which may be too easy, the precursor alone first goes on depositing at 425 °C in rev-vdW-DF2."}, {"member": "Ir(MeCp)(cod)", "note": "No temperature can be given in rev-vdW-DF2, r²SCAN+rVV10, optB88-vdW and RPBE. The precursor's carbon has no sink in the model's main runs, so any that stays shuts the face, and limits the growth by assumption. A lack of deposition by the precursor alone, or a window's upper end, is therefore no sign that it's stable. In the other limit, if its carbon can also become graphite with no barrier, which may be too easy, the precursor alone first goes on depositing at 400 °C in rev-vdW-DF2."}, {"member": "Ir(acac)(CO)2", "note": "No temperature can be given in RPBE. The precursor's carbon has no sink in the model's main runs, so any that stays shuts the face, and limits the growth by assumption. A lack of deposition by the precursor alone, or a window's upper end, is therefore no sign that it's stable. In the other limit, if its carbon can also become graphite with no barrier, which may be too easy, the precursor alone first goes on depositing at 175 °C in rev-vdW-DF2.", "rev-vdW-DF2": 573.0, "r²SCAN+rVV10": 598.0, "optB88-vdW": 573.0}, {"member": "Ir(acac)3", "note": "No temperature can be given in rev-vdW-DF2, r²SCAN+rVV10, optB88-vdW and RPBE. The precursor's carbon has no sink in the model's main runs, so any that stays shuts the face, and limits the growth by assumption. A lack of deposition by the precursor alone, or a window's upper end, is therefore no sign that it's stable. In the other limit, if its carbon can also become graphite with no barrier, which may be too easy, the precursor alone first goes on depositing at 225 °C in rev-vdW-DF2."}, {"member": "Ir(cod)Cp", "note": "No temperature can be given in rev-vdW-DF2, r²SCAN+rVV10, optB88-vdW and RPBE. With shared crowding, 923 K. The precursor's carbon has no sink in the model's main runs, so any that stays shuts the face, and limits the growth by assumption. A lack of deposition by the precursor alone, or a window's upper end, is therefore no sign that it's stable. In the other limit, if its carbon can also become graphite with no barrier, which may be too easy, the precursor alone first goes on depositing at 450 °C in rev-vdW-DF2."}, {"member": "Ir(hfac)(CO)2", "note": "No temperature can be given in rev-vdW-DF2, r²SCAN+rVV10, optB88-vdW and RPBE. The precursor's carbon has no sink in the model's main runs, so any that stays shuts the face, and limits the growth by assumption. A lack of deposition by the precursor alone, or a window's upper end, is therefore no sign that it's stable. In the other limit, if its carbon can also become graphite with no barrier, which may be too easy, the precursor alone still stops up to 650 °C in rev-vdW-DF2. Other residues, or fragments that don't reach bare C, can still shut the face, so that is no sign of stability either."}, {"member": "IrCl(CO)3", "note": "The precursor's carbon has no sink in the model's main runs, so any that stays shuts the face, and limits the growth by assumption. A lack of deposition by the precursor alone, or a window's upper end, is therefore no sign that it's stable. IrCl3 (which is assumed to be as volatile as IrI3) leaves as fast as its vapour pressure in the model allows at 525 to 600 °C in rev-vdW-DF2; 575 to 650 °C in r²SCAN+rVV10; 550 to 650 °C in optB88-vdW. That rate is an upper bound, and the pressure can be several powers of ten off, so any etching, onset or end of growth there is unsure.", "optB88-vdW": 498.0, "RPBE": 498.0}, {"member": "IrCp(CO)2", "note": "No temperature can be given in rev-vdW-DF2, r²SCAN+rVV10, optB88-vdW and RPBE. As the precursor lands, a ligand already lets go of much of its hold on the metal, so its binding includes that, and its first barriers aren't those of the whole molecule. Whether a search finds such a form is partly chance, and can make similar precursors' binding differ by over 2 eV. The precursor's carbon has no sink in the model's main runs, so any that stays shuts the face, and limits the growth by assumption. A lack of deposition by the precursor alone, or a window's upper end, is therefore no sign that it's stable. In the other limit, if its carbon can also become graphite with no barrier, which may be too easy, the precursor alone first goes on depositing at 450 °C in rev-vdW-DF2."}, {"member": "IrH(CO)4", "note": "With shared crowding, 373 K. The precursor's carbon has no sink in the model's main runs, so any that stays shuts the face, and limits the growth by assumption. A lack of deposition by the precursor alone, or a window's upper end, is therefore no sign that it's stable. In the other limit, if its carbon can also become graphite with no barrier, which may be too easy, the precursor alone first goes on depositing at 75 °C in rev-vdW-DF2.", "rev-vdW-DF2": 348.0, "r²SCAN+rVV10": 373.0, "optB88-vdW": 348.0, "RPBE": 348.0}, {"member": "IrH(PF3)4", "note": "None up to 923 K in rev-vdW-DF2 and RPBE.", "r²SCAN+rVV10": 373.0, "optB88-vdW": 448.0}]}, {"quantity": "the lowest temperature at which one dose of the precursor by itself leaves a C atom a nm² in broken ligands, in K", "methods_and_checks": ["Our own mean-field simulations of thermal ALD on one face of the film, every 25 °C from 50 to 650 °C, with rate constants from plane-wave DFT: rev-vdW-DF2's structures and vibrations, and each functional's single points. The model has only the film's own surface and buries free carbon only where a quantity says so, so it can miss the decomposition that ends a real window. It assumes that by-products never return, so that an uphill cycle can run, that a dose of Si or B limits itself, and that just one layer of a compound film can react in a cycle, and mixes freely. It also assumes that H and a co-reactant's own species don't crowd the precursor's, though in DFT's layers they do. Many windows rest on that, so a note gives rev-vdW-DF2's value with shared crowding where it differs. Each cycle has its own list of steps, whose choice can change a carbon-bearing precursor's growth hundreds of times, and decide whether there is any. A full layer can jam, since a step's products need their whole size in it, which can give a false lack of growth. Growth counts as the film's where it's near its composition, the precursor doesn't go on depositing with its residues, and no one foreign solid stays favoured, with over one atom a nm² of its foreign elements on the face, through all the doses (in unlimited growth, the precursor's) of the last cycle, or of most of the last ones where they swing. One usually is after some dose, so a real film may be impure. Growth doesn't count as self-limited where a longer dose of the precursor, or of a co-reactant with Al or Zn, was found to raise the deposit steeply, to several layers. All four functionals put every checked deposition from a halide, a carbonyl or RuO4 too far uphill, by about half of its enthalpy's mean size, so a lack of growth, or etching, may be false even where they agree. This model missed our pass mark against published processes (70% of each outcome right, and temperatures within 50 K, better than guessing their median and 75% in order). So did an earlier version, whose cases guided its changes. It ran at its own doses, on flat faces, and is fitted to no case, but wasn't built blind to any. Growth counted, self-limited or not, at any temperature that the paper tried, unless one foreign solid stayed favoured. The figures are rev-vdW-DF2's. Its new cases are too few for a pass. Of 6 processes that grew the metal, it grew it in 3, but all of those are just old cases with one more dose. In 6 that grew an oxide or a nitride, it grew no metal, but nothing else either. For 7 precursors, its temperatures of decomposition were a mean 219 K from the published ones (42% of the absolute temperature; +162 K with its sign), or 120 K (23%; +40 K) if their carbon can become graphite, against 85 K for guessing their median. Many of the published ones are only upper bounds, and one is disputed. On the old cases, which are no test of the changes, it grew the metal in 19 of the 24 that did (RPBE in 4, and rev-vdW-DF2 in 2 if every adsorbate crowds every other), and wrongly in 3 of the 11 that didn't. It was off by 78 K (16%; +58 K) in 18 lowest reported temperatures of growth, against 47 K for guessing, and by 267 K (50%; +255 K) in 8 of decomposition, or 126 K (24%; +37 K) with graphite, against 86 K. Temperatures outside 50 to 650 °C count as those ends, and without graphite 9 of the 15 precursors didn't decompose below 650 °C. Most of the processes that grew the metal burn the ligands of Ru, Rh or Ir, and none confirms the model's growth from a chloride, or of a silicide or an aluminide. The model also missed our pass mark on published processes for Co, Cu, Ni, Pt, W and four nitrides, with no silicide or aluminide among them. They were listed beforehand, but the model was then changed after runs on closely related cycles, and a few weren't calculated. In rev-vdW-DF2 it grew the metal in 13 of 15 that did (7 if every adsorbate crowds every other, and 4 in RPBE), though two of those were only a Cu precursor's own decomposition. The count stayed at 13 until more of nitrogen's steps were added, which made it 14, but that came after these results had been seen, so the gain is no test. It grew the metal in just 2 of 12 more that had been set aside as poorer tests. It grew a conducting nitride in 2 of 10 that did, and only from 450 °C. Of 28 that gave an oxide, another nitride or nothing, it wrongly grew the conductor in 11 (4 with that crowding), and nothing in 14. With O₂ or O₃ as the only co-reactant, all 12 processes of Co, Cu, Ni and W really gave oxides, but it gave the metal in 7. It was off by a mean 122 K (23% of the absolute temperature; +89 K with its sign) in 11 lowest reported temperatures of growth, most of all on the nitrides, against 79 K for guessing their median. In 11 temperatures of decomposition, many only bounds and none on Cu or Ni, it was off by 264 K (51%; +264 K), or 135 K (26%; +84 K) with graphite, against 66 K. Those figures count as 650 °C the 2 that didn't grow below that, and the 7 that didn't decompose (1 with graphite)."], "members": [{"member": "Ir(C2H4)2(acac)", "note": "None up to 923 K in RPBE. Perhaps lower in rev-vdW-DF2, r²SCAN+rVV10 and optB88-vdW. The precursor's carbon has no sink in the model's main runs, so any that stays shuts the face, and limits the growth by assumption. A lack of deposition by the precursor alone, or a window's upper end, is therefore no sign that it's stable. In the other limit, if its carbon can also become graphite with no barrier, which may be too easy, the precursor alone first goes on depositing at 150 °C in rev-vdW-DF2."}, {"member": "Ir(C2H4)2Cp", "note": "None up to 923 K in RPBE. Perhaps lower in rev-vdW-DF2, r²SCAN+rVV10 and optB88-vdW. The precursor's carbon has no sink in the model's main runs, so any that stays shuts the face, and limits the growth by assumption. A lack of deposition by the precursor alone, or a window's upper end, is therefore no sign that it's stable. In the other limit, if its carbon can also become graphite with no barrier, which may be too easy, the precursor alone first goes on depositing at 400 °C in rev-vdW-DF2."}, {"member": "Ir(CH2CHCH2)(CO)3", "note": "Perhaps lower in rev-vdW-DF2, r²SCAN+rVV10 and optB88-vdW. With shared crowding, 398 K. The precursor's carbon has no sink in the model's main runs, so any that stays shuts the face, and limits the growth by assumption. A lack of deposition by the precursor alone, or a window's upper end, is therefore no sign that it's stable. In the other limit, if its carbon can also become graphite with no barrier, which may be too easy, the precursor alone first goes on depositing at 75 °C in rev-vdW-DF2.", "RPBE": 498.0}, {"member": "Ir(CH2CHCH2)3", "note": "None up to 923 K in RPBE. Perhaps lower in rev-vdW-DF2, r²SCAN+rVV10 and optB88-vdW. As the precursor lands, a ligand already lets go of much of its hold on the metal, so its binding includes that, and its first barriers aren't those of the whole molecule. Whether a search finds such a form is partly chance, and can make similar precursors' binding differ by over 2 eV. The precursor's carbon has no sink in the model's main runs, so any that stays shuts the face, and limits the growth by assumption. A lack of deposition by the precursor alone, or a window's upper end, is therefore no sign that it's stable."}, {"member": "Ir(CH2CHCHCH2)Cp", "note": "None up to 923 K in RPBE. Perhaps lower in rev-vdW-DF2, r²SCAN+rVV10 and optB88-vdW. The precursor's carbon has no sink in the model's main runs, so any that stays shuts the face, and limits the growth by assumption. A lack of deposition by the precursor alone, or a window's upper end, is therefore no sign that it's stable. In the other limit, if its carbon can also become graphite with no barrier, which may be too easy, the precursor alone first goes on depositing at 475 °C in rev-vdW-DF2."}, {"member": "Ir(EtCp)(CO)2", "note": "Perhaps lower in rev-vdW-DF2, r²SCAN+rVV10 and optB88-vdW. At 600 °C in r²SCAN+rVV10 the deposit rises in step with the precursor's dose, though the precursor alone deposits almost nothing. That run has only the shared steps, and may crowd the precursor's own O, N or Si differently, so either result may be false. As the precursor lands, a ligand already lets go of much of its hold on the metal, so its binding includes that, and its first barriers aren't those of the whole molecule. Whether a search finds such a form is partly chance, and can make similar precursors' binding differ by over 2 eV. The precursor's carbon has no sink in the model's main runs, so any that stays shuts the face, and limits the growth by assumption. A lack of deposition by the precursor alone, or a window's upper end, is therefore no sign that it's stable. In the other limit, if its carbon can also become graphite with no barrier, which may be too easy, the precursor alone first goes on depositing at 225 °C in rev-vdW-DF2."}, {"member": "Ir(EtCp)(chd)", "note": "None up to 923 K in RPBE. Perhaps lower in rev-vdW-DF2, r²SCAN+rVV10 and optB88-vdW. The precursor's carbon has no sink in the model's main runs, so any that stays shuts the face, and limits the growth by assumption. A lack of deposition by the precursor alone, or a window's upper end, is therefore no sign that it's stable. In the other limit, if its carbon can also become graphite with no barrier, which may be too easy, the precursor alone first goes on depositing at 350 °C in rev-vdW-DF2."}, {"member": "Ir(EtCp)(cod)", "note": "None up to 923 K in RPBE. Perhaps lower in rev-vdW-DF2, r²SCAN+rVV10 and optB88-vdW. The precursor's carbon has no sink in the model's main runs, so any that stays shuts the face, and limits the growth by assumption. A lack of deposition by the precursor alone, or a window's upper end, is therefore no sign that it's stable. In the other limit, if its carbon can also become graphite with no barrier, which may be too easy, the precursor alone first goes on depositing at 350 °C in rev-vdW-DF2."}, {"member": "Ir(Me-amd)(CO)2", "note": "Perhaps lower in rev-vdW-DF2, r²SCAN+rVV10 and optB88-vdW. The precursor's carbon has no sink in the model's main runs, so any that stays shuts the face, and limits the growth by assumption. A lack of deposition by the precursor alone, or a window's upper end, is therefore no sign that it's stable. In the other limit, if its carbon can also become graphite with no barrier, which may be too easy, the precursor alone first goes on depositing at 175 °C in rev-vdW-DF2.", "RPBE": 448.0}, {"member": "Ir(MeCp)(chd)", "note": "None up to 923 K in RPBE. Perhaps lower in rev-vdW-DF2, r²SCAN+rVV10 and optB88-vdW. The precursor's carbon has no sink in the model's main runs, so any that stays shuts the face, and limits the growth by assumption. A lack of deposition by the precursor alone, or a window's upper end, is therefore no sign that it's stable. In the other limit, if its carbon can also become graphite with no barrier, which may be too easy, the precursor alone first goes on depositing at 425 °C in rev-vdW-DF2."}, {"member": "Ir(MeCp)(cod)", "note": "None up to 923 K in RPBE. Perhaps lower in rev-vdW-DF2, r²SCAN+rVV10 and optB88-vdW. The precursor's carbon has no sink in the model's main runs, so any that stays shuts the face, and limits the growth by assumption. A lack of deposition by the precursor alone, or a window's upper end, is therefore no sign that it's stable. In the other limit, if its carbon can also become graphite with no barrier, which may be too easy, the precursor alone first goes on depositing at 400 °C in rev-vdW-DF2."}, {"member": "Ir(acac)(CO)2", "note": "None up to 923 K in RPBE. Perhaps lower in rev-vdW-DF2, r²SCAN+rVV10 and optB88-vdW. The precursor's carbon has no sink in the model's main runs, so any that stays shuts the face, and limits the growth by assumption. A lack of deposition by the precursor alone, or a window's upper end, is therefore no sign that it's stable. In the other limit, if its carbon can also become graphite with no barrier, which may be too easy, the precursor alone first goes on depositing at 175 °C in rev-vdW-DF2."}, {"member": "Ir(acac)3", "note": "None up to 923 K in RPBE. Perhaps lower in rev-vdW-DF2, r²SCAN+rVV10 and optB88-vdW. The precursor's carbon has no sink in the model's main runs, so any that stays shuts the face, and limits the growth by assumption. A lack of deposition by the precursor alone, or a window's upper end, is therefore no sign that it's stable. In the other limit, if its carbon can also become graphite with no barrier, which may be too easy, the precursor alone first goes on depositing at 225 °C in rev-vdW-DF2."}, {"member": "Ir(cod)Cp", "note": "None up to 923 K in RPBE. Perhaps lower in rev-vdW-DF2, r²SCAN+rVV10 and optB88-vdW. The precursor's carbon has no sink in the model's main runs, so any that stays shuts the face, and limits the growth by assumption. A lack of deposition by the precursor alone, or a window's upper end, is therefore no sign that it's stable. In the other limit, if its carbon can also become graphite with no barrier, which may be too easy, the precursor alone first goes on depositing at 450 °C in rev-vdW-DF2."}, {"member": "Ir(hfac)(CO)2", "note": "None up to 923 K in RPBE. Perhaps lower in rev-vdW-DF2, r²SCAN+rVV10 and optB88-vdW. The precursor's carbon has no sink in the model's main runs, so any that stays shuts the face, and limits the growth by assumption. A lack of deposition by the precursor alone, or a window's upper end, is therefore no sign that it's stable. In the other limit, if its carbon can also become graphite with no barrier, which may be too easy, the precursor alone still stops up to 650 °C in rev-vdW-DF2. Other residues, or fragments that don't reach bare C, can still shut the face, so that is no sign of stability either."}, {"member": "IrCl(CO)3", "note": "None up to 923 K in rev-vdW-DF2, r²SCAN+rVV10, optB88-vdW and RPBE. The precursor's carbon has no sink in the model's main runs, so any that stays shuts the face, and limits the growth by assumption. A lack of deposition by the precursor alone, or a window's upper end, is therefore no sign that it's stable. IrCl3 (which is assumed to be as volatile as IrI3) leaves as fast as its vapour pressure in the model allows at 525 to 600 °C in rev-vdW-DF2; 575 to 650 °C in r²SCAN+rVV10; 550 to 650 °C in optB88-vdW. That rate is an upper bound, and the pressure can be several powers of ten off, so any etching, onset or end of growth there is unsure."}, {"member": "IrCp(CO)2", "note": "Perhaps lower in rev-vdW-DF2, r²SCAN+rVV10 and optB88-vdW. With shared crowding, 373 K. As the precursor lands, a ligand already lets go of much of its hold on the metal, so its binding includes that, and its first barriers aren't those of the whole molecule. Whether a search finds such a form is partly chance, and can make similar precursors' binding differ by over 2 eV. The precursor's carbon has no sink in the model's main runs, so any that stays shuts the face, and limits the growth by assumption. A lack of deposition by the precursor alone, or a window's upper end, is therefore no sign that it's stable. In the other limit, if its carbon can also become graphite with no barrier, which may be too easy, the precursor alone first goes on depositing at 450 °C in rev-vdW-DF2.", "RPBE": 598.0}, {"member": "IrH(CO)4", "note": "None up to 923 K in rev-vdW-DF2, r²SCAN+rVV10, optB88-vdW and RPBE. The precursor's carbon has no sink in the model's main runs, so any that stays shuts the face, and limits the growth by assumption. A lack of deposition by the precursor alone, or a window's upper end, is therefore no sign that it's stable. In the other limit, if its carbon can also become graphite with no barrier, which may be too easy, the precursor alone first goes on depositing at 75 °C in rev-vdW-DF2."}]}, {"quantity": "the lowest temperature at which the precursor by itself goes on depositing if its carbon can also become graphite with no barrier, in K", "methods_and_checks": ["Our own mean-field simulations of thermal ALD on one face of the film, every 25 °C from 50 to 650 °C, with rate constants from plane-wave DFT: rev-vdW-DF2's structures and vibrations, and each functional's single points. The model has only the film's own surface and buries free carbon only where a quantity says so, so it can miss the decomposition that ends a real window. It assumes that by-products never return, so that an uphill cycle can run, that a dose of Si or B limits itself, and that just one layer of a compound film can react in a cycle, and mixes freely. It also assumes that H and a co-reactant's own species don't crowd the precursor's, though in DFT's layers they do. Many windows rest on that, so a note gives rev-vdW-DF2's value with shared crowding where it differs. Each cycle has its own list of steps, whose choice can change a carbon-bearing precursor's growth hundreds of times, and decide whether there is any. A full layer can jam, since a step's products need their whole size in it, which can give a false lack of growth. Growth counts as the film's where it's near its composition, the precursor doesn't go on depositing with its residues, and no one foreign solid stays favoured, with over one atom a nm² of its foreign elements on the face, through all the doses (in unlimited growth, the precursor's) of the last cycle, or of most of the last ones where they swing. One usually is after some dose, so a real film may be impure. Growth doesn't count as self-limited where a longer dose of the precursor, or of a co-reactant with Al or Zn, was found to raise the deposit steeply, to several layers. All four functionals put every checked deposition from a halide, a carbonyl or RuO4 too far uphill, by about half of its enthalpy's mean size, so a lack of growth, or etching, may be false even where they agree. This model missed our pass mark against published processes (70% of each outcome right, and temperatures within 50 K, better than guessing their median and 75% in order). So did an earlier version, whose cases guided its changes. It ran at its own doses, on flat faces, and is fitted to no case, but wasn't built blind to any. Growth counted, self-limited or not, at any temperature that the paper tried, unless one foreign solid stayed favoured. The figures are rev-vdW-DF2's. Its new cases are too few for a pass. Of 6 processes that grew the metal, it grew it in 3, but all of those are just old cases with one more dose. In 6 that grew an oxide or a nitride, it grew no metal, but nothing else either. For 7 precursors, its temperatures of decomposition were a mean 219 K from the published ones (42% of the absolute temperature; +162 K with its sign), or 120 K (23%; +40 K) if their carbon can become graphite, against 85 K for guessing their median. Many of the published ones are only upper bounds, and one is disputed. On the old cases, which are no test of the changes, it grew the metal in 19 of the 24 that did (RPBE in 4, and rev-vdW-DF2 in 2 if every adsorbate crowds every other), and wrongly in 3 of the 11 that didn't. It was off by 78 K (16%; +58 K) in 18 lowest reported temperatures of growth, against 47 K for guessing, and by 267 K (50%; +255 K) in 8 of decomposition, or 126 K (24%; +37 K) with graphite, against 86 K. Temperatures outside 50 to 650 °C count as those ends, and without graphite 9 of the 15 precursors didn't decompose below 650 °C. Most of the processes that grew the metal burn the ligands of Ru, Rh or Ir, and none confirms the model's growth from a chloride, or of a silicide or an aluminide. The model also missed our pass mark on published processes for Co, Cu, Ni, Pt, W and four nitrides, with no silicide or aluminide among them. They were listed beforehand, but the model was then changed after runs on closely related cycles, and a few weren't calculated. In rev-vdW-DF2 it grew the metal in 13 of 15 that did (7 if every adsorbate crowds every other, and 4 in RPBE), though two of those were only a Cu precursor's own decomposition. The count stayed at 13 until more of nitrogen's steps were added, which made it 14, but that came after these results had been seen, so the gain is no test. It grew the metal in just 2 of 12 more that had been set aside as poorer tests. It grew a conducting nitride in 2 of 10 that did, and only from 450 °C. Of 28 that gave an oxide, another nitride or nothing, it wrongly grew the conductor in 11 (4 with that crowding), and nothing in 14. With O₂ or O₃ as the only co-reactant, all 12 processes of Co, Cu, Ni and W really gave oxides, but it gave the metal in 7. It was off by a mean 122 K (23% of the absolute temperature; +89 K with its sign) in 11 lowest reported temperatures of growth, most of all on the nitrides, against 79 K for guessing their median. In 11 temperatures of decomposition, many only bounds and none on Cu or Ni, it was off by 264 K (51%; +264 K), or 135 K (26%; +84 K) with graphite, against 66 K. Those figures count as 650 °C the 2 that didn't grow below that, and the 7 that didn't decompose (1 with graphite)."], "members": [{"member": "Ir(C2H4)2(acac)", "note": "No temperature can be given in RPBE. With shared crowding, 448 K. The precursor's carbon has no sink in the model's main runs, so any that stays shuts the face, and limits the growth by assumption. A lack of deposition by the precursor alone, or a window's upper end, is therefore no sign that it's stable. In the other limit, if its carbon can also become graphite with no barrier, which may be too easy, the precursor alone first goes on depositing at 150 °C in rev-vdW-DF2.", "rev-vdW-DF2": 423.0, "optB88-vdW": 423.0}, {"member": "Ir(C2H4)2Cp", "note": "No temperature can be given in RPBE. The precursor's carbon has no sink in the model's main runs, so any that stays shuts the face, and limits the growth by assumption. A lack of deposition by the precursor alone, or a window's upper end, is therefore no sign that it's stable. In the other limit, if its carbon can also become graphite with no barrier, which may be too easy, the precursor alone first goes on depositing at 400 °C in rev-vdW-DF2.", "rev-vdW-DF2": 673.0, "r²SCAN+rVV10": 698.0, "optB88-vdW": 673.0}, {"member": "Ir(CH2CHCH2)(CO)3", "note": "With shared crowding, 373 K. The precursor's carbon has no sink in the model's main runs, so any that stays shuts the face, and limits the growth by assumption. A lack of deposition by the precursor alone, or a window's upper end, is therefore no sign that it's stable. In the other limit, if its carbon can also become graphite with no barrier, which may be too easy, the precursor alone first goes on depositing at 75 °C in rev-vdW-DF2.", "rev-vdW-DF2": 348.0, "r²SCAN+rVV10": 373.0, "optB88-vdW": 348.0}, {"member": "Ir(CH2CHCH2)3", "note": "No temperature can be given in RPBE. As the precursor lands, a ligand already lets go of much of its hold on the metal, so its binding includes that, and its first barriers aren't those of the whole molecule. Whether a search finds such a form is partly chance, and can make similar precursors' binding differ by over 2 eV. The precursor's carbon has no sink in the model's main runs, so any that stays shuts the face, and limits the growth by assumption. A lack of deposition by the precursor alone, or a window's upper end, is therefore no sign that it's stable."}, {"member": "Ir(CH2CHCHCH2)Cp", "note": "No temperature can be given in RPBE. With shared crowding, 723 K. The precursor's carbon has no sink in the model's main runs, so any that stays shuts the face, and limits the growth by assumption. A lack of deposition by the precursor alone, or a window's upper end, is therefore no sign that it's stable. In the other limit, if its carbon can also become graphite with no barrier, which may be too easy, the precursor alone first goes on depositing at 475 °C in rev-vdW-DF2.", "rev-vdW-DF2": 748.0, "r²SCAN+rVV10": 773.0, "optB88-vdW": 748.0}, {"member": "Ir(EtCp)(CO)2", "note": "With shared crowding, 373 K. At 600 °C in r²SCAN+rVV10 the deposit rises in step with the precursor's dose, though the precursor alone deposits almost nothing. That run has only the shared steps, and may crowd the precursor's own O, N or Si differently, so either result may be false. As the precursor lands, a ligand already lets go of much of its hold on the metal, so its binding includes that, and its first barriers aren't those of the whole molecule. Whether a search finds such a form is partly chance, and can make similar precursors' binding differ by over 2 eV. The precursor's carbon has no sink in the model's main runs, so any that stays shuts the face, and limits the growth by assumption. A lack of deposition by the precursor alone, or a window's upper end, is therefore no sign that it's stable. In the other limit, if its carbon can also become graphite with no barrier, which may be too easy, the precursor alone first goes on depositing at 225 °C in rev-vdW-DF2.", "rev-vdW-DF2": 498.0, "r²SCAN+rVV10": 573.0, "RPBE": 598.0}, {"member": "Ir(EtCp)(chd)", "note": "No temperature can be given in RPBE. The precursor's carbon has no sink in the model's main runs, so any that stays shuts the face, and limits the growth by assumption. A lack of deposition by the precursor alone, or a window's upper end, is therefore no sign that it's stable. In the other limit, if its carbon can also become graphite with no barrier, which may be too easy, the precursor alone first goes on depositing at 350 °C in rev-vdW-DF2.", "rev-vdW-DF2": 623.0, "r²SCAN+rVV10": 673.0, "optB88-vdW": 623.0}, {"member": "Ir(EtCp)(cod)", "note": "No temperature can be given in RPBE. The precursor's carbon has no sink in the model's main runs, so any that stays shuts the face, and limits the growth by assumption. A lack of deposition by the precursor alone, or a window's upper end, is therefore no sign that it's stable. In the other limit, if its carbon can also become graphite with no barrier, which may be too easy, the precursor alone first goes on depositing at 350 °C in rev-vdW-DF2.", "rev-vdW-DF2": 623.0, "r²SCAN+rVV10": 698.0, "optB88-vdW": 623.0}, {"member": "Ir(Me-amd)(CO)2", "note": "With shared crowding, 398 K. The precursor's carbon has no sink in the model's main runs, so any that stays shuts the face, and limits the growth by assumption. A lack of deposition by the precursor alone, or a window's upper end, is therefore no sign that it's stable. In the other limit, if its carbon can also become graphite with no barrier, which may be too easy, the precursor alone first goes on depositing at 175 °C in rev-vdW-DF2.", "rev-vdW-DF2": 448.0, "r²SCAN+rVV10": 498.0, "optB88-vdW": 448.0}, {"member": "Ir(MeCp)(chd)", "note": "No temperature can be given in RPBE. With shared crowding, 673 K. The precursor's carbon has no sink in the model's main runs, so any that stays shuts the face, and limits the growth by assumption. A lack of deposition by the precursor alone, or a window's upper end, is therefore no sign that it's stable. In the other limit, if its carbon can also become graphite with no barrier, which may be too easy, the precursor alone first goes on depositing at 425 °C in rev-vdW-DF2.", "rev-vdW-DF2": 698.0, "r²SCAN+rVV10": 748.0, "optB88-vdW": 673.0}, {"member": "Ir(MeCp)(cod)", "note": "No temperature can be given in RPBE. With shared crowding, 648 K. The precursor's carbon has no sink in the model's main runs, so any that stays shuts the face, and limits the growth by assumption. A lack of deposition by the precursor alone, or a window's upper end, is therefore no sign that it's stable. In the other limit, if its carbon can also become graphite with no barrier, which may be too easy, the precursor alone first goes on depositing at 400 °C in rev-vdW-DF2.", "rev-vdW-DF2": 673.0, "r²SCAN+rVV10": 673.0, "optB88-vdW": 773.0}, {"member": "Ir(acac)(CO)2", "note": "The precursor's carbon has no sink in the model's main runs, so any that stays shuts the face, and limits the growth by assumption. A lack of deposition by the precursor alone, or a window's upper end, is therefore no sign that it's stable. In the other limit, if its carbon can also become graphite with no barrier, which may be too easy, the precursor alone first goes on depositing at 175 °C in rev-vdW-DF2.", "rev-vdW-DF2": 448.0, "optB88-vdW": 448.0}, {"member": "Ir(acac)3", "note": "No temperature can be given in RPBE. The precursor's carbon has no sink in the model's main runs, so any that stays shuts the face, and limits the growth by assumption. A lack of deposition by the precursor alone, or a window's upper end, is therefore no sign that it's stable. In the other limit, if its carbon can also become graphite with no barrier, which may be too easy, the precursor alone first goes on depositing at 225 °C in rev-vdW-DF2.", "rev-vdW-DF2": 498.0, "r²SCAN+rVV10": 548.0, "optB88-vdW": 498.0}, {"member": "Ir(cod)Cp", "note": "No temperature can be given in RPBE. With shared crowding, 698 K. The precursor's carbon has no sink in the model's main runs, so any that stays shuts the face, and limits the growth by assumption. A lack of deposition by the precursor alone, or a window's upper end, is therefore no sign that it's stable. In the other limit, if its carbon can also become graphite with no barrier, which may be too easy, the precursor alone first goes on depositing at 450 °C in rev-vdW-DF2.", "rev-vdW-DF2": 723.0, "r²SCAN+rVV10": 773.0, "optB88-vdW": 748.0}, {"member": "Ir(hfac)(CO)2", "note": "No temperature can be given in rev-vdW-DF2, r²SCAN+rVV10, optB88-vdW and RPBE. The precursor's carbon has no sink in the model's main runs, so any that stays shuts the face, and limits the growth by assumption. A lack of deposition by the precursor alone, or a window's upper end, is therefore no sign that it's stable. In the other limit, if its carbon can also become graphite with no barrier, which may be too easy, the precursor alone still stops up to 650 °C in rev-vdW-DF2. Other residues, or fragments that don't reach bare C, can still shut the face, so that is no sign of stability either."}, {"member": "IrCl(CO)3", "note": "The precursor's carbon has no sink in the model's main runs, so any that stays shuts the face, and limits the growth by assumption. A lack of deposition by the precursor alone, or a window's upper end, is therefore no sign that it's stable. IrCl3 (which is assumed to be as volatile as IrI3) leaves as fast as its vapour pressure in the model allows at 525 to 600 °C in rev-vdW-DF2; 575 to 650 °C in r²SCAN+rVV10; 550 to 650 °C in optB88-vdW. That rate is an upper bound, and the pressure can be several powers of ten off, so any etching, onset or end of growth there is unsure.", "optB88-vdW": 498.0, "RPBE": 498.0}, {"member": "IrCp(CO)2", "note": "As the precursor lands, a ligand already lets go of much of its hold on the metal, so its binding includes that, and its first barriers aren't those of the whole molecule. Whether a search finds such a form is partly chance, and can make similar precursors' binding differ by over 2 eV. The precursor's carbon has no sink in the model's main runs, so any that stays shuts the face, and limits the growth by assumption. A lack of deposition by the precursor alone, or a window's upper end, is therefore no sign that it's stable. In the other limit, if its carbon can also become graphite with no barrier, which may be too easy, the precursor alone first goes on depositing at 450 °C in rev-vdW-DF2.", "rev-vdW-DF2": 723.0, "r²SCAN+rVV10": 748.0, "optB88-vdW": 723.0, "RPBE": 673.0}, {"member": "IrH(CO)4", "note": "With shared crowding, 373 K. The precursor's carbon has no sink in the model's main runs, so any that stays shuts the face, and limits the growth by assumption. A lack of deposition by the precursor alone, or a window's upper end, is therefore no sign that it's stable. In the other limit, if its carbon can also become graphite with no barrier, which may be too easy, the precursor alone first goes on depositing at 75 °C in rev-vdW-DF2.", "rev-vdW-DF2": 348.0, "r²SCAN+rVV10": 373.0, "optB88-vdW": 348.0, "RPBE": 348.0}]}, {"quantity": "the width of the film's window of self-limited growth up to 400 °C, in K (25 for each temperature in it)", "methods_and_checks": ["Our own mean-field simulations of thermal ALD on one face of the film, every 25 °C from 50 to 650 °C, with rate constants from plane-wave DFT: rev-vdW-DF2's structures and vibrations, and each functional's single points. The model has only the film's own surface and buries free carbon only where a quantity says so, so it can miss the decomposition that ends a real window. It assumes that by-products never return, so that an uphill cycle can run, that a dose of Si or B limits itself, and that just one layer of a compound film can react in a cycle, and mixes freely. It also assumes that H and a co-reactant's own species don't crowd the precursor's, though in DFT's layers they do. Many windows rest on that, so a note gives rev-vdW-DF2's value with shared crowding where it differs. Each cycle has its own list of steps, whose choice can change a carbon-bearing precursor's growth hundreds of times, and decide whether there is any. A full layer can jam, since a step's products need their whole size in it, which can give a false lack of growth. Growth counts as the film's where it's near its composition, the precursor doesn't go on depositing with its residues, and no one foreign solid stays favoured, with over one atom a nm² of its foreign elements on the face, through all the doses (in unlimited growth, the precursor's) of the last cycle, or of most of the last ones where they swing. One usually is after some dose, so a real film may be impure. Growth doesn't count as self-limited where a longer dose of the precursor, or of a co-reactant with Al or Zn, was found to raise the deposit steeply, to several layers. All four functionals put every checked deposition from a halide, a carbonyl or RuO4 too far uphill, by about half of its enthalpy's mean size, so a lack of growth, or etching, may be false even where they agree. This model missed our pass mark against published processes (70% of each outcome right, and temperatures within 50 K, better than guessing their median and 75% in order). So did an earlier version, whose cases guided its changes. It ran at its own doses, on flat faces, and is fitted to no case, but wasn't built blind to any. Growth counted, self-limited or not, at any temperature that the paper tried, unless one foreign solid stayed favoured. The figures are rev-vdW-DF2's. Its new cases are too few for a pass. Of 6 processes that grew the metal, it grew it in 3, but all of those are just old cases with one more dose. In 6 that grew an oxide or a nitride, it grew no metal, but nothing else either. For 7 precursors, its temperatures of decomposition were a mean 219 K from the published ones (42% of the absolute temperature; +162 K with its sign), or 120 K (23%; +40 K) if their carbon can become graphite, against 85 K for guessing their median. Many of the published ones are only upper bounds, and one is disputed. On the old cases, which are no test of the changes, it grew the metal in 19 of the 24 that did (RPBE in 4, and rev-vdW-DF2 in 2 if every adsorbate crowds every other), and wrongly in 3 of the 11 that didn't. It was off by 78 K (16%; +58 K) in 18 lowest reported temperatures of growth, against 47 K for guessing, and by 267 K (50%; +255 K) in 8 of decomposition, or 126 K (24%; +37 K) with graphite, against 86 K. Temperatures outside 50 to 650 °C count as those ends, and without graphite 9 of the 15 precursors didn't decompose below 650 °C. Most of the processes that grew the metal burn the ligands of Ru, Rh or Ir, and none confirms the model's growth from a chloride, or of a silicide or an aluminide. The model also missed our pass mark on published processes for Co, Cu, Ni, Pt, W and four nitrides, with no silicide or aluminide among them. They were listed beforehand, but the model was then changed after runs on closely related cycles, and a few weren't calculated. In rev-vdW-DF2 it grew the metal in 13 of 15 that did (7 if every adsorbate crowds every other, and 4 in RPBE), though two of those were only a Cu precursor's own decomposition. The count stayed at 13 until more of nitrogen's steps were added, which made it 14, but that came after these results had been seen, so the gain is no test. It grew the metal in just 2 of 12 more that had been set aside as poorer tests. It grew a conducting nitride in 2 of 10 that did, and only from 450 °C. Of 28 that gave an oxide, another nitride or nothing, it wrongly grew the conductor in 11 (4 with that crowding), and nothing in 14. With O₂ or O₃ as the only co-reactant, all 12 processes of Co, Cu, Ni and W really gave oxides, but it gave the metal in 7. It was off by a mean 122 K (23% of the absolute temperature; +89 K with its sign) in 11 lowest reported temperatures of growth, most of all on the nitrides, against 79 K for guessing their median. In 11 temperatures of decomposition, many only bounds and none on Cu or Ni, it was off by 264 K (51%; +264 K), or 135 K (26%; +84 K) with graphite, against 66 K. Those figures count as 650 °C the 2 that didn't grow below that, and the 7 that didn't decompose (1 with graphite)."], "members": [{"member": "Ir(C2H4)2(acac)", "note": "With shared crowding, 25 K. The precursor's own deposition leaves 0 K of rev-vdW-DF2's window if its carbon can also become graphite with no barrier. At 275 °C rev-vdW-DF2 favours solid C after Ir(C2H4)2(acac), by 0.99 eV an atom; and IrO2 after H2O2, by 0.48 eV an atom. The model keeps such atoms on top, for another dose to remove, so a real film may be less pure, or that solid. The precursor's carbon has no sink in the model's main runs, so any that stays shuts the face, and limits the growth by assumption. A lack of deposition by the precursor alone, or a window's upper end, is therefore no sign that it's stable. In the other limit, if its carbon can also become graphite with no barrier, which may be too easy, the precursor alone first goes on depositing at 150 °C in rev-vdW-DF2. IrO2 or IrO3 leaves as fast as its vapour pressure in the model allows at 325 to 600 and 650 °C in rev-vdW-DF2; 500 to 650 °C in r²SCAN+rVV10; 325 to 650 °C in optB88-vdW. That rate is an upper bound, and the pressure can be several powers of ten off, so any etching, onset or end of growth there is unsure.", "rev-vdW-DF2": 175.0, "r²SCAN+rVV10": 250.0, "optB88-vdW": 125.0, "RPBE": 0.0}, {"member": "Ir(C2H4)2Cp", "note": "With shared crowding, 0 K. At 300 °C rev-vdW-DF2 favours solid C after Ir(C2H4)2Cp, by 0.82 eV an atom; and IrO2 after H2O2, by 0.43 eV an atom. The model keeps such atoms on top, for another dose to remove, so a real film may be less pure, or that solid. The precursor's carbon has no sink in the model's main runs, so any that stays shuts the face, and limits the growth by assumption. A lack of deposition by the precursor alone, or a window's upper end, is therefore no sign that it's stable. In the other limit, if its carbon can also become graphite with no barrier, which may be too easy, the precursor alone first goes on depositing at 400 °C in rev-vdW-DF2. IrO2 or IrO3 leaves as fast as its vapour pressure in the model allows at 325 to 600 and 650 °C in rev-vdW-DF2; 500 to 650 °C in r²SCAN+rVV10; 325 to 650 °C in optB88-vdW. That rate is an upper bound, and the pressure can be several powers of ten off, so any etching, onset or end of growth there is unsure.", "rev-vdW-DF2": 175.0, "optB88-vdW": 175.0, "RPBE": 0.0}, {"member": "Ir(CH2CHCH2)(CO)3", "note": "With shared crowding, 0 K. The precursor's own deposition leaves 50 K of rev-vdW-DF2's window if its carbon can also become graphite with no barrier. At 225 °C rev-vdW-DF2 favours solid C after Ir(CH2CHCH2)(CO)3, by 1.17 eV an atom; and IrO2 after H2O2, by 0.53 eV an atom. The model keeps such atoms on top, for another dose to remove, so a real film may be less pure, or that solid. The precursor's carbon has no sink in the model's main runs, so any that stays shuts the face, and limits the growth by assumption. A lack of deposition by the precursor alone, or a window's upper end, is therefore no sign that it's stable. In the other limit, if its carbon can also become graphite with no barrier, which may be too easy, the precursor alone first goes on depositing at 75 °C in rev-vdW-DF2. IrO2 or IrO3 leaves as fast as its vapour pressure in the model allows at 325 to 600 and 650 °C in rev-vdW-DF2; 500 to 650 °C in r²SCAN+rVV10; 325 to 650 °C in optB88-vdW. That rate is an upper bound, and the pressure can be several powers of ten off, so any etching, onset or end of growth there is unsure. Only thresholds tell the two apart, so it may still rise in step with the dose.", "RPBE": 0.0}, {"member": "Ir(CH2CHCH2)3", "note": "With shared crowding, 25 K. The precursor's own deposition leaves 25 K of rev-vdW-DF2's window if its carbon can also become graphite with no barrier. At 275 °C rev-vdW-DF2 favours solid C after Ir(CH2CHCH2)3, by 1.06 eV an atom; and IrO2 after H2O2, by 0.48 eV an atom. The model keeps such atoms on top, for another dose to remove, so a real film may be less pure, or that solid. As the precursor lands, a ligand already lets go of much of its hold on the metal, so its binding includes that, and its first barriers aren't those of the whole molecule. Whether a search finds such a form is partly chance, and can make similar precursors' binding differ by over 2 eV. The precursor's carbon has no sink in the model's main runs, so any that stays shuts the face, and limits the growth by assumption. A lack of deposition by the precursor alone, or a window's upper end, is therefore no sign that it's stable. IrO2 or IrO3 leaves as fast as its vapour pressure in the model allows at 325 to 600 and 650 °C in rev-vdW-DF2; 500 to 650 °C in r²SCAN+rVV10; 325 to 650 °C in optB88-vdW. That rate is an upper bound, and the pressure can be several powers of ten off, so any etching, onset or end of growth there is unsure.", "r²SCAN+rVV10": 150.0, "RPBE": 0.0}, {"member": "Ir(CH2CHCHCH2)Cp", "note": "With shared crowding, 0 K. At 350 °C rev-vdW-DF2 favours solid C after Ir(CH2CHCHCH2)Cp, by 1.20 eV an atom; and IrO2 after H2O2, by 0.39 eV an atom. The model keeps such atoms on top, for another dose to remove, so a real film may be less pure, or that solid. The precursor's carbon has no sink in the model's main runs, so any that stays shuts the face, and limits the growth by assumption. A lack of deposition by the precursor alone, or a window's upper end, is therefore no sign that it's stable. In the other limit, if its carbon can also become graphite with no barrier, which may be too easy, the precursor alone first goes on depositing at 475 °C in rev-vdW-DF2. IrO2 or IrO3 leaves as fast as its vapour pressure in the model allows at 325 to 600 and 650 °C in rev-vdW-DF2; 500 to 650 °C in r²SCAN+rVV10; 325 to 650 °C in optB88-vdW. That rate is an upper bound, and the pressure can be several powers of ten off, so any etching, onset or end of growth there is unsure.", "RPBE": 0.0}, {"member": "Ir(EtCp)(CO)2", "note": "At 600 °C in r²SCAN+rVV10 the deposit rises in step with the precursor's dose, though the precursor alone deposits almost nothing. That run has only the shared steps, and may crowd the precursor's own O, N or Si differently, so either result may be false. As the precursor lands, a ligand already lets go of much of its hold on the metal, so its binding includes that, and its first barriers aren't those of the whole molecule. Whether a search finds such a form is partly chance, and can make similar precursors' binding differ by over 2 eV. The precursor's carbon has no sink in the model's main runs, so any that stays shuts the face, and limits the growth by assumption. A lack of deposition by the precursor alone, or a window's upper end, is therefore no sign that it's stable. In the other limit, if its carbon can also become graphite with no barrier, which may be too easy, the precursor alone first goes on depositing at 225 °C in rev-vdW-DF2. IrO2 or IrO3 leaves as fast as its vapour pressure in the model allows at 325 to 600 and 650 °C in rev-vdW-DF2; 500 to 650 °C in r²SCAN+rVV10; 350 to 650 °C in optB88-vdW. That rate is an upper bound, and the pressure can be several powers of ten off, so any etching, onset or end of growth there is unsure.", "rev-vdW-DF2": 0.0, "optB88-vdW": 0.0, "RPBE": 0.0}, {"member": "Ir(EtCp)(chd)", "note": "With shared crowding, 0 K. The precursor's own deposition leaves 75 K of rev-vdW-DF2's window if its carbon can also become graphite with no barrier. At 325 °C rev-vdW-DF2 favours solid C after Ir(EtCp)(chd), by 0.67 eV an atom; and IrO2 after H2O2, by 0.42 eV an atom. The model keeps such atoms on top, for another dose to remove, so a real film may be less pure, or that solid. The precursor's carbon has no sink in the model's main runs, so any that stays shuts the face, and limits the growth by assumption. A lack of deposition by the precursor alone, or a window's upper end, is therefore no sign that it's stable. In the other limit, if its carbon can also become graphite with no barrier, which may be too easy, the precursor alone first goes on depositing at 350 °C in rev-vdW-DF2. IrO2 or IrO3 leaves as fast as its vapour pressure in the model allows at 325 to 600 and 650 °C in rev-vdW-DF2; 500 to 650 °C in r²SCAN+rVV10; 325 to 650 °C in optB88-vdW. That rate is an upper bound, and the pressure can be several powers of ten off, so any etching, onset or end of growth there is unsure.", "r²SCAN+rVV10": 125.0, "RPBE": 0.0}, {"member": "Ir(EtCp)(cod)", "note": "With shared crowding, 0 K. The precursor's own deposition leaves 50 K of rev-vdW-DF2's window if its carbon can also become graphite with no barrier. At 325 °C rev-vdW-DF2 favours solid C after Ir(EtCp)(cod), by 0.72 eV an atom; and IrO2 after H2O2, by 0.41 eV an atom. The model keeps such atoms on top, for another dose to remove, so a real film may be less pure, or that solid. The precursor's carbon has no sink in the model's main runs, so any that stays shuts the face, and limits the growth by assumption. A lack of deposition by the precursor alone, or a window's upper end, is therefore no sign that it's stable. In the other limit, if its carbon can also become graphite with no barrier, which may be too easy, the precursor alone first goes on depositing at 350 °C in rev-vdW-DF2. IrO2 or IrO3 leaves as fast as its vapour pressure in the model allows at 325 to 600 and 650 °C in rev-vdW-DF2; 500 to 650 °C in r²SCAN+rVV10; 350 to 650 °C in optB88-vdW. That rate is an upper bound, and the pressure can be several powers of ten off, so any etching, onset or end of growth there is unsure.", "RPBE": 0.0}, {"member": "Ir(Me-amd)(CO)2", "note": "With shared crowding, 0 K. The precursor's own deposition leaves 0 K of rev-vdW-DF2's window if its carbon can also become graphite with no barrier. At 275 °C rev-vdW-DF2 favours solid C after Ir(Me-amd)(CO)2, by 0.90 eV an atom; and IrO2 after H2O2, by 0.47 eV an atom. The model keeps such atoms on top, for another dose to remove, so a real film may be less pure, or that solid. The precursor's carbon has no sink in the model's main runs, so any that stays shuts the face, and limits the growth by assumption. A lack of deposition by the precursor alone, or a window's upper end, is therefore no sign that it's stable. In the other limit, if its carbon can also become graphite with no barrier, which may be too easy, the precursor alone first goes on depositing at 175 °C in rev-vdW-DF2. IrO2 or IrO3 leaves as fast as its vapour pressure in the model allows at 325 to 600 and 650 °C in rev-vdW-DF2; 500 to 650 °C in r²SCAN+rVV10; 325 to 650 °C in optB88-vdW. That rate is an upper bound, and the pressure can be several powers of ten off, so any etching, onset or end of growth there is unsure. Up to 400 °C the film is etched as IrO3 in only some functionals (125 to 400 °C in RPBE), so that may be their error. At 125 °C that gas's vapour pressure is about 1e-15 Pa in rev-vdW-DF2, 1e-22 Pa in r²SCAN+rVV10, 1e-16 Pa in optB88-vdW and 1e4 Pa in RPBE.", "r²SCAN+rVV10": 150.0, "optB88-vdW": 0.0, "RPBE": 0.0}, {"member": "Ir(MeCp)(chd)", "note": "With shared crowding, 0 K. At 300 °C rev-vdW-DF2 favours solid C after Ir(MeCp)(chd), by 0.67 eV an atom; and IrO2 after H2O2, by 0.45 eV an atom. The model keeps such atoms on top, for another dose to remove, so a real film may be less pure, or that solid. The precursor's carbon has no sink in the model's main runs, so any that stays shuts the face, and limits the growth by assumption. A lack of deposition by the precursor alone, or a window's upper end, is therefore no sign that it's stable. In the other limit, if its carbon can also become graphite with no barrier, which may be too easy, the precursor alone first goes on depositing at 425 °C in rev-vdW-DF2. IrO2 or IrO3 leaves as fast as its vapour pressure in the model allows at 325 to 600 and 650 °C in rev-vdW-DF2; 500 to 650 °C in r²SCAN+rVV10; 325 to 650 °C in optB88-vdW. That rate is an upper bound, and the pressure can be several powers of ten off, so any etching, onset or end of growth there is unsure.", "rev-vdW-DF2": 150.0, "r²SCAN+rVV10": 175.0, "RPBE": 0.0}, {"member": "Ir(MeCp)(cod)", "note": "With shared crowding, 0 K. At 325 °C rev-vdW-DF2 favours solid C after Ir(MeCp)(cod), by 0.92 eV an atom; and IrO2 after H2O2, by 0.41 eV an atom. The model keeps such atoms on top, for another dose to remove, so a real film may be less pure, or that solid. The precursor's carbon has no sink in the model's main runs, so any that stays shuts the face, and limits the growth by assumption. A lack of deposition by the precursor alone, or a window's upper end, is therefore no sign that it's stable. In the other limit, if its carbon can also become graphite with no barrier, which may be too easy, the precursor alone first goes on depositing at 400 °C in rev-vdW-DF2. IrO2 or IrO3 leaves as fast as its vapour pressure in the model allows at 325 to 600 and 650 °C in rev-vdW-DF2; 500 to 650 °C in r²SCAN+rVV10; 325 to 650 °C in optB88-vdW. That rate is an upper bound, and the pressure can be several powers of ten off, so any etching, onset or end of growth there is unsure.", "RPBE": 0.0}, {"member": "Ir(acac)(CO)2", "note": "With shared crowding, 0 K. The precursor's own deposition leaves 0 K of rev-vdW-DF2's window if its carbon can also become graphite with no barrier. At 250 °C rev-vdW-DF2 favours solid C after Ir(acac)(CO)2, by 1.01 eV an atom; and IrO2 after H2O2, by 0.51 eV an atom. The model keeps such atoms on top, for another dose to remove, so a real film may be less pure, or that solid. The precursor's carbon has no sink in the model's main runs, so any that stays shuts the face, and limits the growth by assumption. A lack of deposition by the precursor alone, or a window's upper end, is therefore no sign that it's stable. In the other limit, if its carbon can also become graphite with no barrier, which may be too easy, the precursor alone first goes on depositing at 175 °C in rev-vdW-DF2. IrO2 or IrO3 leaves as fast as its vapour pressure in the model allows at 325 to 600 and 650 °C in rev-vdW-DF2; 500 to 650 °C in r²SCAN+rVV10; 325 to 650 °C in optB88-vdW. That rate is an upper bound, and the pressure can be several powers of ten off, so any etching, onset or end of growth there is unsure.", "rev-vdW-DF2": 125.0, "RPBE": 0.0}, {"member": "Ir(acac)3", "note": "With shared crowding, 0 K. The precursor's own deposition leaves 50 K of rev-vdW-DF2's window if its carbon can also become graphite with no barrier. At 275 °C rev-vdW-DF2 favours solid C after Ir(acac)3, by 0.81 eV an atom; and IrO2 after H2O2, by 0.48 eV an atom. The model keeps such atoms on top, for another dose to remove, so a real film may be less pure, or that solid. The precursor's carbon has no sink in the model's main runs, so any that stays shuts the face, and limits the growth by assumption. A lack of deposition by the precursor alone, or a window's upper end, is therefore no sign that it's stable. In the other limit, if its carbon can also become graphite with no barrier, which may be too easy, the precursor alone first goes on depositing at 225 °C in rev-vdW-DF2. IrO2 or IrO3 leaves as fast as its vapour pressure in the model allows at 325 to 600 and 650 °C in rev-vdW-DF2; 500 to 650 °C in r²SCAN+rVV10; 325 to 650 °C in optB88-vdW. That rate is an upper bound, and the pressure can be several powers of ten off, so any etching, onset or end of growth there is unsure.", "rev-vdW-DF2": 150.0, "r²SCAN+rVV10": 250.0, "optB88-vdW": 125.0, "RPBE": 0.0}, {"member": "Ir(cod)Cp", "note": "The precursor's carbon has no sink in the model's main runs, so any that stays shuts the face, and limits the growth by assumption. A lack of deposition by the precursor alone, or a window's upper end, is therefore no sign that it's stable. In the other limit, if its carbon can also become graphite with no barrier, which may be too easy, the precursor alone first goes on depositing at 450 °C in rev-vdW-DF2. IrO2 or IrO3 leaves as fast as its vapour pressure in the model allows at 325 to 600 and 650 °C in rev-vdW-DF2; 500 to 650 °C in r²SCAN+rVV10; 350 to 650 °C in optB88-vdW. That rate is an upper bound, and the pressure can be several powers of ten off, so any etching, onset or end of growth there is unsure. At 400 °C in optB88-vdW the cycles don't settle, but swing, and their mean is given. Such swings need the model's uniform layer, and may not be real.", "rev-vdW-DF2": 0.0, "r²SCAN+rVV10": 0.0, "RPBE": 0.0}, {"member": "Ir(hfac)(CO)2", "note": "With shared crowding, 25 K. At 325 °C rev-vdW-DF2 favours solid C after Ir(hfac)(CO)2, by 1.04 eV an atom; and IrO2 after H2O2, by 0.42 eV an atom. The model keeps such atoms on top, for another dose to remove, so a real film may be less pure, or that solid. The precursor's carbon has no sink in the model's main runs, so any that stays shuts the face, and limits the growth by assumption. A lack of deposition by the precursor alone, or a window's upper end, is therefore no sign that it's stable. In the other limit, if its carbon can also become graphite with no barrier, which may be too easy, the precursor alone still stops up to 650 °C in rev-vdW-DF2. Other residues, or fragments that don't reach bare C, can still shut the face, so that is no sign of stability either. IrO2 or IrO3 leaves as fast as its vapour pressure in the model allows at 325 to 600 and 650 °C in rev-vdW-DF2; 500 to 650 °C in r²SCAN+rVV10; 325 to 650 °C in optB88-vdW. That rate is an upper bound, and the pressure can be several powers of ten off, so any etching, onset or end of growth there is unsure.", "rev-vdW-DF2": 150.0, "r²SCAN+rVV10": 175.0, "optB88-vdW": 175.0, "RPBE": 0.0}, {"member": "IrCl(CO)3", "note": "At 225 °C rev-vdW-DF2 favours solid IrO2 after H2O2, by 0.42 eV an atom. The model keeps such atoms on top, for another dose to remove, so a real film may be less pure, or that solid. The precursor's carbon has no sink in the model's main runs, so any that stays shuts the face, and limits the growth by assumption. A lack of deposition by the precursor alone, or a window's upper end, is therefore no sign that it's stable. IrCl3 (which is assumed to be as volatile as IrI3) or IrO2 or IrO3 leaves as fast as its vapour pressure in the model allows at 325 to 600 and 650 °C in rev-vdW-DF2; 500 to 650 °C in r²SCAN+rVV10; 325 to 650 °C in optB88-vdW. That rate is an upper bound, and the pressure can be several powers of ten off, so any etching, onset or end of growth there is unsure. Up to 400 °C the film is etched as IrO3 in only some functionals (175 to 350 °C in RPBE), so that may be their error. At 175 °C that gas's vapour pressure is about 1e-12 Pa in rev-vdW-DF2, 1e-19 Pa in r²SCAN+rVV10, 1e-13 Pa in optB88-vdW and 1e4 Pa in RPBE.", "RPBE": 0.0}, {"member": "IrCp(CO)2", "note": "With shared crowding, 0 K. At 325 °C rev-vdW-DF2 favours solid C after IrCp(CO)2, by 1.13 eV an atom; and IrO2 after H2O2, by 0.42 eV an atom. The model keeps such atoms on top, for another dose to remove, so a real film may be less pure, or that solid. As the precursor lands, a ligand already lets go of much of its hold on the metal, so its binding includes that, and its first barriers aren't those of the whole molecule. Whether a search finds such a form is partly chance, and can make similar precursors' binding differ by over 2 eV. The precursor's carbon has no sink in the model's main runs, so any that stays shuts the face, and limits the growth by assumption. A lack of deposition by the precursor alone, or a window's upper end, is therefore no sign that it's stable. In the other limit, if its carbon can also become graphite with no barrier, which may be too easy, the precursor alone first goes on depositing at 450 °C in rev-vdW-DF2. IrO2 or IrO3 leaves as fast as its vapour pressure in the model allows at 325 to 600 and 650 °C in rev-vdW-DF2; 500 to 650 °C in r²SCAN+rVV10; 325 to 650 °C in optB88-vdW. That rate is an upper bound, and the pressure can be several powers of ten off, so any etching, onset or end of growth there is unsure.", "rev-vdW-DF2": 125.0, "r²SCAN+rVV10": 125.0, "optB88-vdW": 125.0, "RPBE": 0.0}, {"member": "IrH(CO)4", "note": "At 75 °C rev-vdW-DF2 favours solid IrO2 after H2O2, by 0.43 eV an atom. The model keeps such atoms on top, for another dose to remove, so a real film may be less pure, or that solid. The precursor's carbon has no sink in the model's main runs, so any that stays shuts the face, and limits the growth by assumption. A lack of deposition by the precursor alone, or a window's upper end, is therefore no sign that it's stable. In the other limit, if its carbon can also become graphite with no barrier, which may be too easy, the precursor alone first goes on depositing at 75 °C in rev-vdW-DF2. IrO2 or IrO3 leaves as fast as its vapour pressure in the model allows at 325 to 600 and 650 °C in rev-vdW-DF2; 500 to 650 °C in r²SCAN+rVV10; 325 to 650 °C in optB88-vdW. That rate is an upper bound, and the pressure can be several powers of ten off, so any etching, onset or end of growth there is unsure.", "optB88-vdW": 25.0}, {"member": "IrH(PF3)4", "note": "With shared crowding, 0 K. The model keeps such atoms on top, for another dose to remove, so a real film may be less pure, or that solid. IrO2 or IrO3 leaves as fast as its vapour pressure in the model allows at 325 to 600 and 650 °C in rev-vdW-DF2; 500 to 650 °C in r²SCAN+rVV10; 325 to 650 °C in optB88-vdW. That rate is an upper bound, and the pressure can be several powers of ten off, so any etching, onset or end of growth there is unsure.", "rev-vdW-DF2": 325.0, "r²SCAN+rVV10": 275.0, "optB88-vdW": 350.0, "RPBE": 0.0}]}]}